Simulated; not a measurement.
{"material": "Pnma Ca₂GeO₄(100) on I4/mcm BaTe₂(112)", "family": "junctions of semiconductors and insulators", "design": {"substrate": "BaTe2", "film": "Ca2GeO4", "fit": 1}, "method": "One abrupt interface between two stoichiometric slabs in vacuum, at 0 K, with the film strained to the substrate. Indices are on the axes of each space group's standard setting. Each crystal was relaxed beforehand in r²SCAN+rVV10 in VASP. The learned potential PET-MAD ranked its faces and endings, and with D3 chose the arrangement, and but for magnetic metals and some other magnets set the film's thinning and inner displacements and each slab's far face, which DFT holds as they are. r²SCAN+rVV10 in our DFT code (PAW, 480 eV, dipole correction) relaxed up to 6 Å on each side of the interface, and the same atoms of each slab alone, for up to three pairs of endings. The values are those of the pair with the highest work of separation less the cost of its two cuts, which is the potential's less what the bare slabs gain in DFT. Band edges are those of the unstrained bulk crystals in HSE06, plus any spin–orbit shift from r²SCAN in VASP, lined up by the atoms' potentials in each slab's middle, and followed to the interface along any field there.", "check_against_measurements": {"summary": "The valence offsets were compared with published measurements on 103 pairs, whatever face was measured, and the conduction offsets on 40, many of them derived from measured gaps. They were 0.91 and 0.93 eV off (root mean square). Half of the valence offsets were within 0.38 eV, but 19 missed by over 1 eV, and the worst by 3.9 eV. Sorted afterwards, those with a face that is said to be made neutral by a partly filled plane, or with a warning of a field, did no better than predicting no change, and those with a gap of over 6 eV were about 1.2 eV off. The work and the dipole are unchecked. About a fifth of the library was added after this comparison: most of its magnets, ordered alloys and semimetals, every crystal of over 24 atoms, and those with Pr, Nd or a noble gas.", "properties": {"valence offset": {"bar": "missed, with a mean error in a change of 0.92 eV, against a bar of 0.35 and 1.76 for predicting no change", "least_change_taken_as_resolved": "0.95 eV"}, "conduction offset": {"bar": "missed, with a mean error in a change of 0.70 eV, against a bar of 0.35 and 1.42 for predicting no change", "least_change_taken_as_resolved": "0.95 eV"}}}, "warnings": ["Only those faces of Ca₂GeO₄ that have small cells were tried, so it may have one of lower energy.", "Nothing tests how far the two crystals would react in time, or whether this interface could be grown. Other faces, endings or oxygen contents can give very different values."], "caution": "Some of these results are doubtful; see the notes after them.", "substrate": {"formula": "BaTe2", "space_group": "I4/mcm", "lattice_lengths_A": [7.206, 7.206, 8.941], "face": "(112)", "cells_in_the_ending": 1, "outer_planes_before_relaxing": "Te, Ba₂Te₂ at 0.9 Å, Te at 1.8 Å", "on_the_relaxed_bare_face": "each element's outermost atom lies at a depth of 0.0 Å for Te and 1.0 Å for Ba", "hse06_gap_eV": 1.08, "r2scan_rvv10_gap_without_spin_orbit_coupling_eV": 0.75, "spin_orbit_coupling_included": true, "bare_ionisation_energy_eV": 4.09, "bare_electron_affinity_eV": 3.01}, "film": {"formula": "Ca2GeO4", "space_group": "Pnma", "lattice_lengths_A": [11.354, 6.769, 5.237], "face": "(100)", "cells_in_the_ending": 1, "outer_planes_before_relaxing": "Ca, O₂ at 0.6 Å, GeO at 1.4 Å, O at 2.0 Å", "on_the_relaxed_bare_face": "each element's outermost atom lies at a depth of 0.0 Å for Ca, 0.4 Å for O and 1.1 Å for Ge", "note": "The lattice lengths are the unstrained crystal's, and the bare levels the strained film's.", "hse06_gap_eV": 5.45, "r2scan_rvv10_gap_without_spin_orbit_coupling_eV": 4.23, "spin_orbit_coupling_included": true, "bare_ionisation_energy_eV": 5.52, "bare_electron_affinity_eV": 0.07}, "fit": "2 cells of Ca₂GeO₄(100) on 1 of BaTe₂(112), with [010] along [11-1], in 69.1 Å² and 154 atoms; the film is strained by +0.1% and −2.7% in the plane and +1.4% along its normal", "values": {"valence_offset_eV": -4.23, "conduction_offset_eV": 0.15, "work_of_separation_J_per_m2": 1.05, "shortest_distance_across_A": 2.74, "interface_dipole_eV": -2.8, "alignment": "between types I and II, as the two conduction edges are nearly level"}, "standard_errors": {}, "definitions": {"valence_offset_eV": "The film's valence edge less the substrate's.", "conduction_offset_eV": "The film's conduction edge less the substrate's.", "work_of_separation_J_per_m2": "The energy to part the interface into two relaxed slabs, with the film still strained.", "shortest_distance_across_A": "The shortest distance between an atom of the substrate and one of the film.", "interface_dipole_eV": "How far joining raises the film's levels against the substrate's, from where a common vacuum level puts them."}, "search": ["the learned potential PET-MAD, with D3's dispersion, relaxed 32 placings, and has a work of separation of 1.10 J/m² for this one", "BaTe₂ ends, before relaxing and in one cell of its face, in Te, Ba₂Te₂ at 0.9 Å, Te at 1.8 Å", "Ca₂GeO₄ ends, before relaxing and in one cell of its face, in Ca, O₂ at 0.6 Å, GeO at 1.4 Å, O at 2.0 Å"], "other_endings": [], "bonding": "shortest distance across 2.74 Å (O–Ba, the film's atom first); contacts within 1.17 times their covalent radii and 0.7 Å of both atoms' shortest: O–Ba 7.2 per nm² at 2.74–3.01 Å, Ca–Te 5.8 per nm² at 2.97–3.36 Å, Ge–Ba 1.4 per nm² at 3.43 Å", "structure": {"cell_A": [[6.779, 0.0, 0.0], [0.0, 10.191, 0.0], [0.0, 0.0, 60.48]], "symbols": "Te Ba Ba Te Te Te Te Ba Ba Te Te Te Te Ba Ba Te Te Te Te Ba Ba Te Te Te Te Ba Ba Te Te Te Te Ba Ba Te Te Te Te Ba Ba Te Te Te Ca O O Ge O O Ca Ca O O Ge O O Ca Ca O O Ge O O Ca Ca O O Ge O O Ca Ca O O Ge O O Ca Ca O O Ge O O Ca Ca O O Ge O O Ca Ca O O Ge O O Ca Ca O O Ge O O Ca Ca O O Ge O O Ca Ca O O Ge O O Ca Ca O O Ge O O Ca Ca O O Ge O O Ca Ca O O Ge O O Ca Ca O O Ge O O Ca Ca O O Ge O O Ca", "substrate_atoms": 42, "positions_from_the_learned_potential_A": [[5.68, 7.64, 7.63], [1.09, 10.14, 8.7], [1.09, 5.15, 8.69], [4.52, 1.15, 8.55], [4.52, 3.95, 8.55], [3.59, 7.65, 9.45], [1.75, 2.55, 11.0], [4.12, 5.08, 11.94], [4.13, 0.02, 11.94], [0.75, 6.25, 11.97], [0.75, 9.03, 11.97], [6.46, 2.55, 12.87], [4.73, 7.64, 14.39], [0.29, 0.0, 15.31], [0.29, 5.1, 15.31], [3.68, 1.15, 15.31], [3.68, 3.94, 15.31], [2.63, 7.64, 16.23], [0.9, 2.55, 17.75], [3.24, 5.1, 18.67], [3.24, 0.0, 18.67], [6.63, 6.25, 18.67], [6.63, 9.04, 18.67], [5.58, 2.55, 19.59], [3.85, 7.64, 21.11], [6.19, 0.0, 22.03], [6.19, 5.1, 22.03], [2.8, 1.15, 22.03], [2.8, 3.94, 22.03], [1.75, 7.64, 22.96], [0.02, 2.55, 24.47], [2.64, 5.15, 25.31], [2.42, 0.08, 25.49], [6.04, 6.13, 25.21], [5.87, 8.91, 25.52], [4.79, 2.49, 26.46], [3.74, 7.79, 27.52], [5.13, 0.18, 29.58], [4.99, 5.06, 29.45], [1.72, 0.72, 28.93], [1.53, 3.99, 28.28], [1.19, 6.79, 28.48], [5.1, 0.42, 52.85], [3.2, 1.35, 52.46], [0.22, 1.35, 52.46], [1.71, 0.7, 51.77], [1.71, 9.17, 51.6], [5.1, 9.38, 51.11], [0.06, 7.96, 50.62], [3.36, 7.96, 50.61], [1.71, 1.4, 50.11], [5.1, 1.67, 49.57], [5.1, 10.13, 49.47], [3.7, 9.38, 48.72], [6.5, 9.38, 48.72], [1.71, 0.26, 48.12], [5.11, 2.79, 47.43], [3.12, 1.71, 46.77], [0.32, 1.73, 46.78], [1.72, 2.48, 46.0], [1.7, 9.3, 45.97], [5.1, 8.99, 45.41], [0.02, 0.28, 44.89], [3.41, 0.28, 44.89], [1.72, 1.77, 44.36], [5.12, 1.45, 43.8], [5.11, 8.28, 43.78], [3.71, 9.04, 43.0], [6.5, 9.02, 42.99], [1.71, 7.97, 42.35], [5.1, 0.32, 41.67], [3.11, 1.38, 41.02], [0.32, 1.4, 41.01], [1.72, 0.64, 40.24], [1.73, 9.1, 40.21], [5.11, 9.41, 39.66], [0.02, 7.93, 39.13], [3.41, 7.93, 39.13], [1.71, 1.34, 38.6], [5.09, 1.66, 38.04], [5.11, 10.12, 38.02], [3.71, 9.38, 37.24], [6.51, 9.36, 37.24], [1.72, 0.24, 36.59], [5.11, 2.81, 35.94], [3.12, 1.74, 35.27], [0.31, 1.74, 35.27], [1.71, 2.48, 34.52], [1.72, 9.3, 34.44], [5.11, 8.95, 33.91], [6.77, 0.29, 33.41], [3.45, 0.29, 33.42], [1.72, 1.72, 32.91], [5.11, 1.43, 32.25], [5.12, 8.25, 32.27], [3.74, 9.04, 31.52], [6.51, 9.03, 31.52], [1.74, 8.28, 31.01], [5.1, 5.51, 52.85], [3.2, 6.45, 52.46], [0.22, 6.45, 52.46], [1.71, 5.79, 51.77], [1.71, 4.08, 51.6], [5.1, 4.28, 51.11], [0.06, 2.87, 50.62], [3.36, 2.87, 50.61], [1.71, 6.5, 50.11], [5.1, 6.76, 49.57], [5.1, 5.04, 49.47], [3.7, 4.28, 48.72], [6.5, 4.29, 48.72], [1.71, 5.36, 48.12], [5.11, 7.88, 47.43], [3.12, 6.81, 46.77], [0.32, 6.83, 46.78], [1.72, 7.57, 46.0], [1.7, 4.21, 45.97], [5.1, 3.89, 45.41], [0.02, 5.38, 44.89], [3.41, 5.38, 44.89], [1.72, 6.87, 44.36], [5.12, 6.55, 43.8], [5.11, 3.19, 43.78], [3.71, 3.95, 43.0], [6.5, 3.93, 42.99], [1.71, 2.87, 42.35], [5.1, 5.42, 41.67], [3.11, 6.48, 41.02], [0.32, 6.5, 41.01], [1.72, 5.73, 40.24], [1.73, 4.0, 40.21], [5.11, 4.32, 39.66], [0.02, 2.83, 39.13], [3.41, 2.83, 39.13], [1.71, 6.44, 38.6], [5.09, 6.76, 38.04], [5.11, 5.02, 38.02], [3.71, 4.28, 37.24], [6.51, 4.26, 37.24], [1.72, 5.34, 36.59], [5.11, 7.87, 35.94], [3.12, 6.81, 35.23], [0.31, 6.81, 35.22], [1.71, 7.57, 34.48], [1.71, 4.21, 34.4], [5.1, 3.91, 33.89], [0.01, 5.4, 33.32], [3.42, 5.4, 33.35], [1.72, 6.89, 32.82], [5.09, 6.53, 32.18], [5.1, 3.16, 32.28], [3.68, 3.88, 31.48], [6.49, 3.89, 31.47], [1.69, 2.91, 31.06]], "relaxed_positions_A": [[5.68, 7.64, 7.63], [1.09, 10.14, 8.7], [1.09, 5.15, 8.69], [4.52, 1.15, 8.55], [4.52, 3.95, 8.55], [3.59, 7.65, 9.45], [1.75, 2.55, 11.0], [4.12, 5.08, 11.94], [4.13, 0.02, 11.94], [0.75, 6.25, 11.97], [0.75, 9.03, 11.97], [6.46, 2.55, 12.87], [4.73, 7.64, 14.39], [0.29, 0.0, 15.31], [0.29, 5.1, 15.31], [3.68, 1.15, 15.31], [3.68, 3.94, 15.31], [2.63, 7.64, 16.23], [0.9, 2.55, 17.75], [3.24, 5.1, 18.67], [3.24, 0.0, 18.67], [6.63, 6.25, 18.67], [6.63, 9.04, 18.67], [5.58, 2.55, 19.59], [3.85, 7.64, 21.11], [6.19, 0.0, 22.03], [6.19, 5.1, 22.03], [2.8, 1.15, 22.03], [2.8, 3.94, 22.03], [1.75, 7.64, 22.96], [0.02, 2.55, 24.47], [2.66, 5.16, 25.29], [2.4, 0.06, 25.46], [6.05, 6.08, 25.22], [5.84, 8.86, 25.53], [4.78, 2.44, 26.46], [3.73, 7.83, 27.53], [5.11, 0.18, 29.57], [4.99, 5.0, 29.34], [1.69, 0.74, 28.92], [1.54, 3.98, 28.27], [1.16, 6.8, 28.5], [5.1, 0.43, 52.85], [3.2, 1.37, 52.46], [0.22, 1.37, 52.46], [1.71, 0.72, 51.77], [1.71, 9.19, 51.6], [5.1, 9.4, 51.11], [0.06, 7.98, 50.61], [3.36, 7.98, 50.61], [1.71, 1.42, 50.11], [5.1, 1.69, 49.57], [5.1, 10.15, 49.47], [3.7, 9.4, 48.72], [6.5, 9.4, 48.72], [1.71, 0.28, 48.12], [5.11, 2.81, 47.43], [3.12, 1.73, 46.77], [0.32, 1.75, 46.78], [1.72, 2.5, 46.0], [1.7, 9.32, 45.97], [5.1, 9.01, 45.41], [0.02, 0.3, 44.89], [3.41, 0.3, 44.88], [1.72, 1.79, 44.36], [5.12, 1.47, 43.8], [5.1, 8.3, 43.77], [3.7, 9.06, 43.0], [6.5, 9.04, 42.99], [1.71, 7.99, 42.35], [5.1, 0.34, 41.67], [3.11, 1.4, 41.02], [0.31, 1.42, 41.01], [1.71, 0.66, 40.24], [1.73, 9.12, 40.21], [5.11, 9.43, 39.65], [0.02, 7.95, 39.13], [3.41, 7.95, 39.13], [1.71, 1.36, 38.6], [5.09, 1.68, 38.04], [5.11, 10.14, 38.02], [3.71, 9.4, 37.24], [6.5, 9.38, 37.24], [1.72, 0.26, 36.59], [5.1, 2.83, 35.92], [3.11, 1.77, 35.3], [0.31, 1.76, 35.3], [1.71, 2.51, 34.54], [1.71, 9.33, 34.45], [5.11, 9.02, 33.94], [6.77, 0.33, 33.41], [3.44, 0.32, 33.41], [1.71, 1.76, 32.92], [5.1, 1.47, 32.28], [5.12, 8.3, 32.31], [3.73, 9.07, 31.55], [6.51, 9.06, 31.56], [1.74, 8.3, 31.01], [5.1, 5.53, 52.85], [3.2, 6.47, 52.46], [0.22, 6.47, 52.46], [1.71, 5.81, 51.77], [1.71, 4.1, 51.6], [5.1, 4.3, 51.11], [0.06, 2.88, 50.61], [3.36, 2.89, 50.61], [1.71, 6.52, 50.11], [5.1, 6.78, 49.57], [5.1, 5.06, 49.47], [3.7, 4.3, 48.72], [6.5, 4.3, 48.72], [1.71, 5.38, 48.12], [5.11, 7.9, 47.43], [3.12, 6.83, 46.77], [0.32, 6.85, 46.78], [1.72, 7.59, 46.0], [1.7, 4.23, 45.97], [5.1, 3.91, 45.41], [0.02, 5.4, 44.89], [3.41, 5.4, 44.88], [1.72, 6.89, 44.36], [5.12, 6.57, 43.8], [5.1, 3.21, 43.77], [3.7, 3.97, 43.0], [6.5, 3.95, 42.99], [1.71, 2.89, 42.35], [5.1, 5.44, 41.67], [3.11, 6.5, 41.02], [0.31, 6.52, 41.01], [1.71, 5.75, 40.24], [1.73, 4.02, 40.21], [5.11, 4.34, 39.65], [0.02, 2.85, 39.13], [3.41, 2.85, 39.13], [1.71, 6.46, 38.6], [5.09, 6.78, 38.04], [5.11, 5.04, 38.02], [3.71, 4.3, 37.24], [6.5, 4.28, 37.24], [1.72, 5.36, 36.59], [5.1, 7.89, 35.92], [3.11, 6.84, 35.25], [0.31, 6.83, 35.24], [1.71, 7.6, 34.49], [1.71, 4.24, 34.43], [5.1, 3.94, 33.9], [0.01, 5.43, 33.31], [3.42, 5.43, 33.35], [1.72, 6.92, 32.83], [5.09, 6.57, 32.28], [5.09, 3.2, 32.28], [3.68, 3.91, 31.49], [6.49, 3.92, 31.48], [1.69, 2.94, 31.05]], "largest_force_eV_per_A": 0.022}, "notes_on_the_results": {"warnings": ["The joined cell has rearranged, moving an atom of Te in BaTe₂ by 1.5 Å, and another search could end elsewhere."]}, "run_times": ["structure search with the learned potential PET-MAD and D3 (154 atoms): 729 s on 16 vCPUs (AMD EPYC).", "r²SCAN+rVV10 potentials and edges of a bulk crystal in our DFT code, 2 runs (6 to 28 atoms): 8 to 13 s each on 16 vCPUs (AMD EPYC, Intel Xeon).", "HSE06 band edges of a bulk crystal in our DFT code (6 atoms): 25 s on 16 vCPUs (AMD EPYC).", "HSE06 band edges of a bulk crystal in our DFT code (28 atoms): 22 s on 60 vCPUs (AMD EPYC).", "r²SCAN+rVV10 relaxation of a slab in our DFT code, 3 runs (42 to 154 atoms): 72 to 1,366 s each on 16 vCPUs (Intel Xeon).", "r²SCAN+rVV10 single point of a slab in our DFT code, 3 runs (42 to 154 atoms): 31 to 330 s each on 16 vCPUs (AMD EPYC, Intel Xeon)."]}